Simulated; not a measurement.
{"material": "F-43m GaN(110) on P2₁ Te₂O₅(001)", "family": "junctions of semiconductors and insulators", "design": {"substrate": "Te2O5", "film": "GaN F-43m", "fit": 1}, "method": "One abrupt interface between two stoichiometric slabs in vacuum, at 0 K, with the film strained to the substrate. Indices are on the axes of each space group's standard setting. Each crystal was relaxed beforehand in r²SCAN+rVV10 in VASP. The learned potential PET-MAD ranked its faces and endings, and with D3 chose the arrangement, and but for magnetic metals and some other magnets set the film's thinning and inner displacements and each slab's far face, which DFT holds as they are. r²SCAN+rVV10 in our DFT code (PAW, 480 eV, dipole correction) relaxed up to 6 Å on each side of the interface, and the same atoms of each slab alone, for up to three pairs of endings. The values are those of the pair with the highest work of separation less the cost of its two cuts, which is the potential's less what the bare slabs gain in DFT. Band edges are those of the unstrained bulk crystals in HSE06, plus any spin–orbit shift from r²SCAN in VASP, lined up by the atoms' potentials in each slab's middle, and followed to the interface along any field there.", "check_against_measurements": {"summary": "The valence offsets were compared with published measurements on 103 pairs, whatever face was measured, and the conduction offsets on 40, many of them derived from measured gaps. They were 0.91 and 0.93 eV off (root mean square). Half of the valence offsets were within 0.38 eV, but 19 missed by over 1 eV, and the worst by 3.9 eV. Sorted afterwards, those with a face that is said to be made neutral by a partly filled plane, or with a warning of a field, did no better than predicting no change, and those with a gap of over 6 eV were about 1.2 eV off. The work and the dipole are unchecked. About a fifth of the library was added after this comparison: most of its magnets, ordered alloys and semimetals, every crystal of over 24 atoms, and those with Pr, Nd or a noble gas.", "properties": {"valence offset": {"bar": "missed, with a mean error in a change of 0.92 eV, against a bar of 0.35 and 1.76 for predicting no change", "least_change_taken_as_resolved": "0.95 eV"}, "conduction offset": {"bar": "missed, with a mean error in a change of 0.70 eV, against a bar of 0.35 and 1.42 for predicting no change", "least_change_taken_as_resolved": "0.95 eV"}}}, "known_limit": "Our DFT code often warns that a k-mesh, which is shifted off Γ, lacks the crystal's symmetry. For 107 bulk crystals with that warning, the HSE06 gaps were within 0.1 eV of VASP's. Its effect on the slabs is untested.", "warnings": ["Nothing tests how far the two crystals would react in time, or whether this interface could be grown. Other faces, endings or oxygen contents can give very different values."], "caution": "Some of these results are doubtful; see the notes after them.", "substrate": {"formula": "Te2O5", "space_group": "P2_1", "lattice_lengths_A": [5.371, 4.681, 7.903], "face": "(001)", "cells_in_the_ending": 1, "outer_planes_before_relaxing": "O, Te at 0.8 Å, O₂ at 2.1 Å, O₂ at 3.0 Å (the cut goes through a plane of O₂, and leaves it partly filled, with O)", "on_the_relaxed_bare_face": "each element's outermost atom lies at a depth of 0.0 Å for O and 0.8 Å for Te", "hse06_gap_eV": 3.33, "r2scan_rvv10_gap_without_spin_orbit_coupling_eV": 2.56, "spin_orbit_coupling_included": true, "bare_ionisation_energy_eV": 8.28, "bare_electron_affinity_eV": 4.94}, "film": {"formula": "GaN", "space_group": "F-43m", "lattice_lengths_A": [4.497, 4.497, 4.497], "face": "(110)", "cells_in_the_ending": 1, "outer_planes_before_relaxing": "GaN, GaN at 1.6 Å", "on_the_relaxed_bare_face": "each element's outermost atom lies at a depth of 0.0 Å for N and 0.2 Å for Ga", "note": "The lattice lengths are the unstrained crystal's, and the bare levels the strained film's.", "hse06_gap_eV": 3.0, "r2scan_rvv10_gap_without_spin_orbit_coupling_eV": 2.14, "spin_orbit_coupling_included": true, "bare_ionisation_energy_eV": 6.71, "bare_electron_affinity_eV": 3.71}, "fit": "5 cells of GaN(110) on 3 of Te₂O₅(001), with [001] along [010], in 75.4 Å² and 246 atoms; the film is strained by +4.1% and +1.4% in the plane and −1.5% along its normal", "values": {"valence_offset_eV": 1.17, "conduction_offset_eV": 0.84, "work_of_separation_J_per_m2": 1.36, "shortest_distance_across_A": 1.87, "interface_dipole_eV": -0.4, "alignment": "staggered (type II), with the lower conduction edge in Te₂O₅ and the higher valence edge in GaN"}, "standard_errors": {}, "definitions": {"valence_offset_eV": "The film's valence edge less the substrate's.", "conduction_offset_eV": "The film's conduction edge less the substrate's.", "work_of_separation_J_per_m2": "The energy to part the interface into two relaxed slabs, with the film still strained.", "shortest_distance_across_A": "The shortest distance between an atom of the substrate and one of the film.", "interface_dipole_eV": "How far joining raises the film's levels against the substrate's, from where a common vacuum level puts them."}, "search": ["the learned potential PET-MAD, with D3's dispersion, relaxed 32 placings, and has a work of separation of 1.39 J/m² for this one", "Te₂O₅ ends, before relaxing and in one cell of its face, in O, Te at 0.8 Å, O₂ at 2.1 Å, O₂ at 3.0 Å (the cut goes through a plane of O₂, and leaves it partly filled, with O)", "GaN ends, before relaxing and in one cell of its face, in GaN, GaN at 1.6 Å"], "other_endings": [], "bonding": "shortest distance across 1.87 Å (Ga–O, the film's atom first); contacts within 1.17 times their covalent radii and 0.7 Å of both atoms' shortest: Ga–O 4.0 per nm² at 1.87–1.92 Å, N–Te 1.3 per nm² at 2.37 Å", "structure": {"cell_A": [[4.681, 0.0, 0.0], [0.0, 16.112, 0.0], [0.0, 0.0, 56.0]], "symbols": "O Te O O O O Te Te O O O O Te O O Te O O O O Te Te O O O O Te O O Te O O O O Te Te O O O O Te O O Te O O O O Te Te O O O O Te O O Te O O O O Te Te O O O O Te O O Te O O O O Te Te O O O O Te O O Te O O O O Te Te O O O O Te O O Te O O O O Te Te O O O O Te O O Te O O O O Te Te O O O O Te O Ga N Ga N Ga N Ga N Ga N Ga N Ga N Ga N Ga N Ga N Ga N Ga N Ga N Ga N Ga N Ga N Ga N Ga N Ga N Ga N Ga N Ga N Ga N Ga N Ga N Ga N Ga N Ga N Ga N Ga N Ga N Ga N Ga N Ga N Ga N Ga N Ga N Ga N Ga N Ga N Ga N Ga N Ga N Ga N Ga N Ga N Ga N Ga N Ga N Ga N Ga N Ga N Ga N Ga N Ga N Ga N Ga N Ga N Ga N Ga N", "substrate_atoms": 126, "positions_from_the_learned_potential_A": [[1.76, 0.84, 7.27], [0.27, 1.3, 8.16], [0.95, 2.68, 9.38], [0.42, 5.3, 9.54], [3.0, 1.24, 10.36], [3.07, 3.91, 10.39], [1.83, 2.62, 11.07], [4.15, 5.28, 11.22], [0.73, 3.98, 11.89], [0.68, 1.3, 11.91], [2.79, 2.54, 12.73], [3.33, 5.24, 12.91], [2.35, 1.25, 14.09], [3.99, 1.57, 14.92], [1.65, 2.97, 15.02], [0.01, 3.29, 15.86], [0.98, 4.67, 17.04], [0.44, 2.01, 17.22], [3.06, 3.3, 18.02], [3.05, 0.62, 18.06], [1.84, 4.66, 18.69], [4.18, 1.94, 18.88], [0.71, 0.62, 19.51], [0.72, 3.31, 19.55], [2.78, 4.59, 20.35], [3.33, 1.94, 20.54], [2.35, 3.32, 21.72], [3.99, 3.63, 22.55], [1.65, 5.04, 22.65], [0.01, 5.35, 23.49], [0.93, 1.35, 24.79], [0.42, 4.07, 24.88], [2.99, 5.3, 25.72], [3.07, 2.59, 25.82], [1.78, 1.3, 26.47], [4.16, 3.99, 26.56], [0.72, 2.71, 27.28], [0.6, 16.09, 27.28], [2.64, 1.19, 28.26], [3.23, 3.91, 28.23], [2.34, 15.75, 29.42], [4.0, 15.93, 30.26], [1.76, 6.21, 7.27], [0.27, 6.67, 8.16], [0.95, 8.05, 9.38], [0.42, 10.67, 9.54], [3.0, 6.61, 10.36], [3.07, 9.28, 10.39], [1.83, 7.99, 11.07], [4.15, 10.65, 11.22], [0.73, 9.35, 11.89], [0.68, 6.67, 11.91], [2.79, 7.91, 12.73], [3.33, 10.61, 12.91], [2.35, 6.62, 14.09], [3.99, 6.94, 14.92], [1.65, 8.34, 15.02], [0.01, 8.66, 15.86], [0.98, 10.04, 17.04], [0.44, 7.38, 17.22], [3.06, 8.67, 18.02], [3.05, 5.99, 18.06], [1.84, 10.03, 18.69], [4.18, 7.31, 18.88], [0.71, 5.99, 19.51], [0.72, 8.68, 19.55], [2.78, 9.96, 20.35], [3.33, 7.31, 20.54], [2.35, 8.69, 21.72], [3.99, 9.0, 22.55], [1.65, 10.41, 22.65], [0.01, 10.72, 23.49], [0.95, 6.74, 24.72], [0.46, 9.44, 24.86], [3.01, 10.67, 25.64], [3.08, 8.01, 25.74], [1.8, 6.71, 26.39], [4.18, 9.38, 26.53], [0.73, 8.09, 27.23], [0.65, 5.38, 27.27], [2.76, 6.69, 28.07], [3.33, 9.35, 28.27], [2.43, 5.29, 29.38], [4.07, 5.66, 30.15], [1.76, 11.58, 7.27], [0.27, 12.04, 8.16], [0.95, 13.42, 9.38], [0.42, 16.04, 9.54], [3.0, 11.98, 10.36], [3.07, 14.65, 10.39], [1.83, 13.36, 11.07], [4.15, 16.02, 11.22], [0.73, 14.72, 11.89], [0.68, 12.04, 11.91], [2.79, 13.28, 12.73], [3.33, 15.98, 12.91], [2.35, 11.99, 14.09], [3.99, 12.31, 14.92], [1.65, 13.71, 15.02], [0.01, 14.03, 15.86], [0.98, 15.41, 17.04], [0.44, 12.75, 17.22], [3.06, 14.04, 18.02], [3.05, 11.36, 18.06], [1.84, 15.4, 18.69], [4.18, 12.69, 18.88], [0.71, 11.36, 19.51], [0.72, 14.05, 19.55], [2.78, 15.33, 20.35], [3.33, 12.68, 20.54], [2.35, 14.06, 21.72], [3.99, 14.37, 22.55], [1.65, 15.78, 22.65], [0.01, 16.1, 23.49], [0.96, 12.12, 24.64], [0.46, 14.81, 24.85], [2.98, 16.05, 25.73], [3.09, 13.37, 25.57], [1.83, 12.1, 26.29], [4.15, 14.7, 26.49], [0.74, 13.44, 27.15], [0.7, 10.77, 27.2], [2.85, 12.07, 27.91], [3.23, 14.57, 28.1], [2.45, 10.78, 29.3], [4.02, 11.33, 30.12], [2.88, 6.96, 48.51], [3.77, 8.57, 48.73], [0.33, 5.35, 47.25], [1.45, 6.96, 47.21], [2.66, 6.96, 45.61], [3.82, 5.35, 45.63], [0.31, 5.35, 44.07], [1.47, 6.96, 44.07], [2.65, 6.96, 42.51], [3.81, 5.35, 42.5], [0.31, 8.57, 40.94], [1.47, 6.96, 40.94], [2.65, 6.96, 39.37], [3.81, 8.57, 39.37], [0.31, 5.35, 37.81], [1.47, 6.96, 37.81], [2.66, 6.96, 36.25], [3.81, 5.35, 36.26], [0.33, 5.35, 34.71], [1.48, 6.96, 34.69], [2.68, 6.95, 33.09], [3.78, 5.34, 33.19], [0.35, 5.37, 31.72], [1.47, 6.92, 31.6], [2.88, 10.18, 48.51], [3.77, 11.79, 48.73], [0.33, 8.57, 47.25], [1.45, 10.18, 47.21], [2.66, 10.18, 45.61], [3.82, 8.57, 45.63], [0.31, 8.57, 44.07], [1.47, 10.18, 44.07], [2.65, 10.18, 42.51], [3.81, 8.57, 42.5], [0.31, 11.8, 40.94], [1.47, 10.18, 40.94], [2.65, 10.18, 39.37], [3.81, 11.8, 39.37], [0.31, 8.57, 37.81], [1.47, 10.18, 37.81], [2.66, 10.19, 36.25], [3.8, 8.57, 36.25], [0.33, 8.57, 34.71], [1.47, 10.19, 34.7], [2.69, 10.2, 33.11], [3.82, 8.57, 33.11], [0.58, 8.54, 31.81], [1.46, 10.19, 31.64], [2.88, 13.4, 48.51], [3.77, 15.02, 48.73], [0.33, 11.8, 47.25], [1.45, 13.41, 47.21], [2.66, 13.41, 45.61], [3.82, 11.8, 45.63], [0.31, 11.8, 44.07], [1.47, 13.41, 44.07], [2.65, 13.41, 42.51], [3.81, 11.8, 42.5], [0.31, 15.02, 40.94], [1.47, 13.41, 40.94], [2.65, 13.41, 39.37], [3.81, 15.02, 39.37], [0.31, 11.8, 37.81], [1.47, 13.41, 37.81], [2.65, 13.41, 36.23], [3.8, 11.8, 36.26], [0.3, 11.81, 34.69], [1.46, 13.41, 34.69], [2.59, 13.41, 33.03], [3.77, 11.81, 33.15], [0.34, 11.8, 31.64], [1.34, 13.43, 31.56], [2.88, 0.52, 48.51], [3.77, 2.13, 48.73], [0.33, 15.02, 47.25], [1.45, 0.52, 47.21], [2.66, 0.52, 45.61], [3.82, 15.02, 45.63], [0.31, 15.02, 44.07], [1.47, 0.52, 44.07], [2.65, 0.52, 42.51], [3.81, 15.02, 42.5], [0.31, 2.13, 40.94], [1.47, 0.52, 40.94], [2.65, 0.52, 39.37], [3.81, 2.13, 39.37], [0.31, 15.02, 37.81], [1.47, 0.52, 37.81], [2.65, 0.51, 36.23], [3.8, 15.02, 36.25], [0.3, 15.01, 34.68], [1.47, 0.52, 34.67], [2.69, 0.51, 33.08], [3.76, 15.01, 33.15], [0.31, 15.05, 31.65], [1.49, 0.51, 31.58], [2.88, 3.74, 48.51], [3.77, 5.35, 48.73], [0.33, 2.13, 47.25], [1.45, 3.74, 47.21], [2.66, 3.74, 45.61], [3.82, 2.13, 45.63], [0.31, 2.13, 44.07], [1.47, 3.74, 44.07], [2.65, 3.74, 42.51], [3.81, 2.13, 42.5], [0.31, 5.35, 40.94], [1.47, 3.74, 40.94], [2.65, 3.74, 39.37], [3.81, 5.35, 39.37], [0.31, 2.13, 37.81], [1.47, 3.74, 37.81], [2.66, 3.74, 36.24], [3.81, 2.13, 36.24], [0.32, 2.13, 34.69], [1.48, 3.73, 34.69], [2.66, 3.74, 33.08], [3.82, 2.13, 33.08], [0.55, 2.13, 31.74], [1.43, 3.77, 31.59]], "relaxed_positions_A": [[1.76, 0.84, 7.27], [0.27, 1.3, 8.16], [0.95, 2.68, 9.38], [0.42, 5.3, 9.54], [3.0, 1.24, 10.36], [3.07, 3.91, 10.39], [1.83, 2.62, 11.07], [4.15, 5.28, 11.22], [0.73, 3.98, 11.89], [0.68, 1.3, 11.91], [2.79, 2.54, 12.73], [3.33, 5.24, 12.91], [2.35, 1.25, 14.09], [3.99, 1.57, 14.92], [1.65, 2.97, 15.02], [0.01, 3.29, 15.86], [0.98, 4.67, 17.04], [0.44, 2.01, 17.22], [3.06, 3.3, 18.02], [3.05, 0.62, 18.06], [1.84, 4.66, 18.69], [4.18, 1.94, 18.88], [0.71, 0.62, 19.51], [0.72, 3.31, 19.55], [2.78, 4.59, 20.35], [3.33, 1.94, 20.54], [2.35, 3.32, 21.72], [3.99, 3.63, 22.55], [1.65, 5.04, 22.65], [0.01, 5.35, 23.49], [0.94, 1.34, 24.77], [0.39, 4.05, 24.85], [3.01, 5.33, 25.7], [3.01, 2.63, 25.79], [1.78, 1.3, 26.45], [4.14, 3.99, 26.54], [0.66, 2.67, 27.24], [0.62, 16.06, 27.23], [2.6, 1.2, 28.24], [3.21, 3.95, 28.18], [2.33, 15.75, 29.42], [4.01, 15.89, 30.21], [1.76, 6.21, 7.27], [0.27, 6.67, 8.16], [0.95, 8.05, 9.38], [0.42, 10.67, 9.54], [3.0, 6.61, 10.36], [3.07, 9.28, 10.39], [1.83, 7.99, 11.07], [4.15, 10.65, 11.22], [0.73, 9.35, 11.89], [0.68, 6.67, 11.91], [2.79, 7.91, 12.73], [3.33, 10.61, 12.91], [2.35, 6.62, 14.09], [3.99, 6.94, 14.92], [1.65, 8.34, 15.02], [0.01, 8.66, 15.86], [0.98, 10.04, 17.04], [0.44, 7.38, 17.22], [3.06, 8.67, 18.02], [3.05, 5.99, 18.06], [1.84, 10.03, 18.69], [4.18, 7.31, 18.88], [0.71, 5.99, 19.51], [0.72, 8.68, 19.55], [2.78, 9.96, 20.35], [3.33, 7.31, 20.54], [2.35, 8.69, 21.72], [3.99, 9.0, 22.55], [1.65, 10.41, 22.65], [0.01, 10.72, 23.49], [0.96, 6.72, 24.71], [0.43, 9.43, 24.84], [3.04, 10.69, 25.62], [3.02, 8.04, 25.73], [1.8, 6.71, 26.38], [4.17, 9.38, 26.51], [0.68, 8.06, 27.19], [0.66, 5.36, 27.23], [2.73, 6.7, 28.06], [3.32, 9.38, 28.23], [2.42, 5.31, 29.39], [4.08, 5.63, 30.1], [1.76, 11.58, 7.27], [0.27, 12.04, 8.16], [0.95, 13.42, 9.38], [0.42, 16.04, 9.54], [3.0, 11.98, 10.36], [3.07, 14.65, 10.39], [1.83, 13.36, 11.07], [4.15, 16.02, 11.22], [0.73, 14.72, 11.89], [0.68, 12.04, 11.91], [2.79, 13.28, 12.73], [3.33, 15.98, 12.91], [2.35, 11.99, 14.09], [3.99, 12.31, 14.92], [1.65, 13.71, 15.02], [0.01, 14.03, 15.86], [0.98, 15.41, 17.04], [0.44, 12.75, 17.22], [3.06, 14.04, 18.02], [3.05, 11.36, 18.06], [1.84, 15.4, 18.69], [4.18, 12.69, 18.88], [0.71, 11.36, 19.51], [0.72, 14.05, 19.55], [2.78, 15.33, 20.35], [3.33, 12.68, 20.54], [2.35, 14.06, 21.72], [3.99, 14.37, 22.55], [1.65, 15.78, 22.65], [0.01, 16.1, 23.49], [0.97, 12.1, 24.62], [0.44, 14.8, 24.82], [3.01, 16.09, 25.7], [3.04, 13.4, 25.54], [1.84, 12.1, 26.27], [4.14, 14.7, 26.46], [0.7, 13.4, 27.1], [0.71, 10.74, 27.15], [2.84, 12.09, 27.87], [3.2, 14.6, 28.04], [2.46, 10.8, 29.29], [4.04, 11.32, 30.07], [2.92, 6.94, 48.44], [3.8, 8.55, 48.66], [0.37, 5.33, 47.18], [1.49, 6.94, 47.14], [2.7, 6.94, 45.54], [3.85, 5.33, 45.56], [0.35, 5.33, 44.0], [1.5, 6.94, 44.0], [2.69, 6.94, 42.43], [3.85, 5.33, 42.43], [0.35, 8.55, 40.87], [1.5, 6.94, 40.87], [2.69, 6.94, 39.3], [3.85, 8.55, 39.3], [0.35, 5.33, 37.74], [1.5, 6.94, 37.74], [2.69, 6.93, 36.18], [3.84, 5.32, 36.19], [0.36, 5.32, 34.66], [1.51, 6.93, 34.62], [2.72, 6.91, 33.03], [3.82, 5.31, 33.13], [0.38, 5.33, 31.67], [1.52, 6.87, 31.51], [2.92, 10.16, 48.44], [3.8, 11.77, 48.66], [0.37, 8.55, 47.18], [1.49, 10.16, 47.14], [2.7, 10.16, 45.54], [3.85, 8.55, 45.56], [0.35, 8.55, 44.0], [1.5, 10.16, 44.0], [2.69, 10.16, 42.43], [3.85, 8.55, 42.43], [0.35, 11.77, 40.87], [1.5, 10.16, 40.87], [2.69, 10.16, 39.3], [3.85, 11.77, 39.3], [0.35, 8.55, 37.74], [1.5, 10.16, 37.74], [2.69, 10.16, 36.18], [3.84, 8.55, 36.17], [0.37, 8.54, 34.64], [1.51, 10.16, 34.62], [2.73, 10.16, 33.05], [3.87, 8.53, 33.02], [0.62, 8.5, 31.72], [1.52, 10.15, 31.55], [2.92, 13.38, 48.44], [3.8, 14.99, 48.66], [0.37, 11.77, 47.18], [1.49, 13.38, 47.14], [2.7, 13.38, 45.54], [3.85, 11.77, 45.56], [0.35, 11.77, 44.0], [1.5, 13.38, 44.0], [2.69, 13.38, 42.43], [3.85, 11.77, 42.43], [0.35, 14.99, 40.87], [1.5, 13.38, 40.87], [2.69, 13.38, 39.3], [3.85, 14.99, 39.3], [0.35, 11.77, 37.74], [1.5, 13.38, 37.74], [2.69, 13.38, 36.17], [3.84, 11.77, 36.18], [0.34, 11.78, 34.63], [1.49, 13.38, 34.62], [2.63, 13.38, 32.98], [3.81, 11.78, 33.08], [0.38, 11.76, 31.6], [1.38, 13.4, 31.48], [2.92, 0.49, 48.44], [3.8, 2.1, 48.66], [0.37, 14.99, 47.18], [1.49, 0.49, 47.14], [2.7, 0.49, 45.54], [3.85, 14.99, 45.56], [0.35, 14.99, 44.0], [1.5, 0.49, 44.0], [2.69, 0.49, 42.43], [3.85, 14.99, 42.43], [0.35, 2.1, 40.87], [1.5, 0.49, 40.87], [2.69, 0.49, 39.3], [3.85, 2.1, 39.3], [0.35, 14.99, 37.74], [1.5, 0.49, 37.74], [2.68, 0.48, 36.16], [3.84, 14.99, 36.18], [0.34, 14.98, 34.62], [1.5, 0.49, 34.59], [2.73, 0.48, 33.02], [3.8, 14.98, 33.08], [0.34, 15.01, 31.59], [1.53, 0.48, 31.48], [2.92, 3.71, 48.44], [3.8, 5.32, 48.66], [0.37, 2.1, 47.18], [1.49, 3.71, 47.14], [2.7, 3.71, 45.54], [3.85, 2.1, 45.56], [0.35, 2.1, 44.0], [1.5, 3.71, 44.0], [2.69, 3.71, 42.43], [3.85, 2.1, 42.43], [0.35, 5.33, 40.87], [1.5, 3.71, 40.87], [2.69, 3.71, 39.3], [3.85, 5.33, 39.3], [0.35, 2.1, 37.74], [1.5, 3.71, 37.74], [2.69, 3.71, 36.18], [3.84, 2.1, 36.17], [0.36, 2.1, 34.63], [1.51, 3.7, 34.62], [2.7, 3.71, 33.03], [3.86, 2.1, 33.0], [0.59, 2.11, 31.67], [1.48, 3.75, 31.51]], "largest_force_eV_per_A": 0.06}, "notes_on_the_results": {"warnings": ["Te₂O₅'s bare levels, and so the dipole, are those of its partly filled plane, and may be far from a real surface's. So may the line-up, where the crystals hardly bond."]}, "run_times": ["structure search with the learned potential PET-MAD and D3 (246 atoms): 940 s on 16 vCPUs (AMD EPYC).", "r²SCAN+rVV10 potentials and edges of a bulk crystal in our DFT code, 2 runs (2 to 14 atoms): 6 to 13 s each on 16 vCPUs (AMD EPYC).", "HSE06 band edges of a bulk crystal in our DFT code, 2 runs (2 to 14 atoms): 4 to 17 s each on 16 vCPUs (AMD EPYC).", "r²SCAN+rVV10 relaxation of a slab in our DFT code, 3 runs (120 to 246 atoms): 141 to 1,834 s each on 16 vCPUs (AMD EPYC, Intel Xeon).", "r²SCAN+rVV10 single point of a slab in our DFT code (246 atoms): 252 s on 60 vCPUs (Intel Xeon).", "r²SCAN+rVV10 single point of a slab in our DFT code, 2 runs (120 to 126 atoms): 131 to 180 s each on 16 vCPUs (AMD EPYC, Intel Xeon)."]}